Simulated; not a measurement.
{"series": "Pairs of Se on a site of Si with a defect on a site of Si in silicon, at the charge -1", "what_changes": "the partner", "about": "These values are gathered from the members' own records, and the series may have further members that aren't given here. A pair of members is compared in the methods that have both. The methods disagree on it if two put it in opposite orders, each by more than any stated margin, and it's otherwise too close to tell if one is within that margin. Signs are counted likewise. A percentage is null where the mean size is within the margin. Agreement between methods doesn't show that they're right.", "quantities": [{"quantity": "the relaxation volume with the Fermi level tied to the valence band's edge, in Å³", "methods_and_checks": ["Plane-wave PAW DFT, from supercells' stresses, with each method on its own lattice. Against measurements, and as a share of their mean size, HSE06 missed the volumes of 12 dopants in Si, Ge, GaAs and diamond by 20% on average, the pressure shifts of 16 levels in Si, Ge, GaAs and InP by 19%, and the traceless dipoles of 6 defects in Si and diamond by 26%, with every clear sign right. Most of those levels' shifts are largely the band's own. No other host was checked, and so no oxide or nitride."], "members": [{"member": "Au on a site of Si", "HSE06": 7.9, "DD-r²SCAN": 7.9, "r²SCAN": 8.1}, {"member": "a vacancy of Si", "HSE06": -15.1, "DD-r²SCAN": -13.8, "r²SCAN": -13.7}], "agreement": {"margin": 0.7, "all methods": {"on_each_member's_sign": {"agree": 2, "disagree": 0}, "on_each_pair's_order": {"agree": 1, "disagree": 0}}, "DD-r²SCAN against HSE06": {"on_each_member's_sign": {"agree": 2, "disagree": 0}, "on_each_pair's_order": {"agree": 1, "disagree": 0}, "mean_difference": 0.65, "mean_absolute_difference_as_percent_of_the_mean_size": 5.7, "mean_absolute_difference_in_changes_between_members_as_percent_of_their_mean_size": 5.7}, "r²SCAN against HSE06": {"on_each_member's_sign": {"agree": 2, "disagree": 0}, "on_each_pair's_order": {"agree": 1, "disagree": 0}, "mean_difference": 0.8, "mean_absolute_difference_as_percent_of_the_mean_size": 7.0, "mean_absolute_difference_in_changes_between_members_as_percent_of_their_mean_size": 5.2}}}]}